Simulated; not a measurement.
{"property": "how strain changes a point defect's energies", "host": "monoclinic ZrO2", "formula": "ZrO2", "defect": "Cl on a site of O paired with Mg on a site of Zr", "symbol": "Cl_O–Mg_Zr", "method": "Plane-wave PAW DFT, in a supercell of 144 sites with one k-point away from Γ, Gaussian smearing of 0.01 eV and no symmetry, at 0 K and without vibrations, dispersion or spin–orbit coupling. Each charge starts from its own lowest site, structure and spin, which a search of many sites, rebonded shapes and random moves had found in r²SCAN and HSE06, without strain and with an older build. HSE06 relaxed the atoms to 0.005 eV/Å without strain, and to 0.01 at each strain of the series. DD-r²SCAN and r²SCAN each moved the atoms again, without strain. Each method has its own lattice and elastic constants, and its cutoff's middle is 510 eV in HSE06, 570 eV in DD-r²SCAN and 570 eV in r²SCAN. DD-r²SCAN is a dielectric-dependent global hybrid on r²SCAN, whose 20.6% of exact exchange is the inverse of r²SCAN's optical permittivity. Each relaxed cell was searched for lower electronic states, with an open shell's net spin held. A strained one starts from the unstrained structure and magnetic order, so another form may come lower under strain. Dipoles come from the stress less the perfect supercell's, averaged over the defect's own symmetry. Charged formation energies have Kumagai and Oba's correction, with r²SCAN's static permittivity and its slope in the strain. Their dipoles take the band edge's own slope, in place of the program's estimated offset.", "known_error": "Against measurements, and as a share of their mean size, HSE06 missed the volumes of 12 dopants in Si, Ge, GaAs and diamond by 20% on average, the pressure shifts of 16 levels in Si, Ge, GaAs and InP by 19%, and the traceless dipoles of 6 defects in Si and diamond by 26%, with every clear sign right. Most of those levels' shifts are largely the band's own. No other host was checked, and so no oxide or nitride.", "definitions": "Strain and stress are positive in tension. The conventional cell's a lies along x and its b in the plane of x and y, and tensors are listed as xx, yy, zz, yz, xz and xy. The elastic dipole is minus the formation energy's slope in the strain, with the atoms' chemical potentials fixed. The relaxation volume is that energy's slope in the pressure, where 1 Å³ is 6.24 meV/GPa. It's the crystal's change of volume at a fixed number of sites. An atom's listed neighbours are only its nearest, and may leave out bonds that are over about a tenth longer. A charged defect's values depend on where its electrons go, and have the Fermi level tied to the valence band's top unless they name the conduction band. Where a strain splits either edge, dipoles and slopes take its mean, while the series takes the highest valence state and the lowest conduction one. Under biaxial strain the crystal is a film on the named plane with a free face, and under uniaxial stress a bar along the named direction with free sides, both by linear elasticity. The values hold only for the printed form and its copies under the host's symmetry. Any form on an unlike site or along an unlike bond wasn't strained, though it can lie close in energy and have slopes of the other sign.", "notes": ["By the search it can also take the charge +1 and +3, at which it wasn't strained.", "All the methods share a supercell and k-point that needn't have the host's symmetry. Where an unpaired electron has nearly equal orbitals to choose from, that can pick one or turn the dipole.", "At a biaxial strain of -2% in HSE06, the charge -1 may have changed its form, as an atom moved 0.52 Å.", "In HSE06 the charge -2 has a carrier that is only weakly bound, and spreads over many atoms. Its dipole's shape and axis may follow the supercell and its k-point, so those, its slopes and its series away from pure pressure are unreliable in every method.", "At a biaxial strain of -2% in HSE06, the charge -2 may have changed its form, as an atom moved 0.38 Å."], "host_crystal": {"space_group": "P2_1/c", "a_b_c_Å": {"HSE06": [5.15, 5.197, 5.323], "DD-r²SCAN": [5.135, 5.199, 5.305], "r²SCAN": [5.153, 5.225, 5.33]}, "β_in_HSE06_degrees": 99.6, "volume_per_atom_Å3": {"HSE06": 11.71, "DD-r²SCAN": 11.65, "r²SCAN": 11.8}, "bulk_modulus_GPa": {"HSE06": 203, "DD-r²SCAN": 185, "r²SCAN": 176}, "elastic_constants_in_HSE06_GPa": {"C11": 344, "C12": 177, "C13": 107, "C15": 45, "C22": 393, "C23": 170, "C25": -6, "C33": 293, "C35": 1, "C44": 87, "C46": -10, "C55": 92, "C66": 130}, "band_gap_eV": {"HSE06": 5.3, "DD-r²SCAN": 6.02, "r²SCAN": 4.15}, "gap_under_pressure_meV_per_GPa": {"HSE06": -3.6, "DD-r²SCAN": 1.9, "r²SCAN": 0.8}, "dipole_to_add_per_unit_charge_for_the_conduction_band_in_HSE06_eV": [0.1, 3.7, -3.5, 0.0, -2.1, 0.0]}, "states": [{"charge": -1, "net_spin_μB": 0, "structure_in_HSE06": {"point_group_within_0.1_Å": "1", "in_words": "One Mg has 5 O at 1.95 to 2.24 Å and 1 Cl at 2.32 Å, and lies 0.56 Å from a site of Zr, which in the perfect crystal has 7 neighbours at a mean 2.15 Å. One Cl has 1 Mg at 2.32 Å, 2 Zr at 2.46 to 2.52 Å and 2 O at 2.69 to 2.76 Å, and lies 0.35 Å from a site of O, which in the perfect crystal has 3 neighbours at a mean 2.08 Å. The host's other largest moves are O by 0.32 Å.", "nearest_atoms_Å": ["Mg 0.55 0.96 -0.37", "Cl -0.57 -0.93 0.40", "O 1.69 2.21 -1.34", "O -1.27 1.74 -0.46", "O 1.19 2.00 1.34", "O -0.22 0.02 -2.17", "O 2.09 -0.53 -1.04", "Zr -2.67 -2.20 0.37", "Zr 0.09 -1.69 2.71", "O 1.70 -0.68 1.83"]}, "Bader_charges_and_volumes_in_HSE06": "Mg +1.75 e and 4.6 Å³; Cl -0.73 e and 20.4 Å³; the perfect host's O -1.36 e and 12.7 Å³; the perfect host's Zr +2.73 e and 9.8 Å³", "elastic_dipole_eV": {"HSE06": [13.4, 9.5, 7.1, -5.7, 2.8, 4.7], "DD-r²SCAN": [13.1, 9.1, 6.8, -5.8, 2.9, 4.8], "r²SCAN": [12.8, 8.5, 6.7, -5.4, 2.8, 4.6]}, "relaxation_volume_Å3": {"HSE06": 7.5, "DD-r²SCAN": 7.5, "r²SCAN": 7.8}, "relaxation_volume_with_the_Fermi_level_at_the_conduction_band_Å3": {"HSE06": 8.0, "DD-r²SCAN": 7.2, "r²SCAN": 7.7}, "slopes_of_the_formation_energy": {"meV_per_%_of_biaxial_strain": {"(0 0 1)": {"HSE06": -150, "DD-r²SCAN": -144, "r²SCAN": -136}}, "meV_per_%_of_strain_under_uniaxial_stress": {"[1 0 0]": {"HSE06": -72, "DD-r²SCAN": -74, "r²SCAN": -73}}}}, {"charge": -2, "net_spin_μB": 1, "structure_in_HSE06": {"point_group_within_0.04_Å": "1", "in_words": "One Mg has 5 O at 1.96 to 2.24 Å and 1 Cl at 2.34 Å, and lies 0.52 Å from a site of Zr, which in the perfect crystal has 7 neighbours at a mean 2.15 Å. One Cl has 1 Mg at 2.34 Å, 2 Zr at 2.48 to 2.53 Å and 2 O at 2.71 to 2.76 Å, and lies 0.39 Å from a site of O, which in the perfect crystal has 3 neighbours at a mean 2.08 Å. The host's other largest moves are O by 0.33 Å and Zr by 0.31 Å. The largest moments, in μB, are 0.38 on Zr.", "nearest_atoms_Å": ["Mg 0.55 -0.98 -0.33", "Cl -0.56 0.95 0.36", "O 1.67 -2.25 -1.31", "O -1.27 -1.77 -0.43", "O 1.19 -2.05 1.36", "O -0.21 -0.07 -2.17", "O 2.09 0.49 -1.03", "Zr -2.69 2.21 0.42", "Zr 0.08 1.64 2.71", "O 1.69 0.63 1.83"]}, "Bader_charges_and_volumes_in_HSE06": "Mg +1.75 e and 4.7 Å³; Cl -0.74 e and 20.5 Å³", "elastic_dipole_eV": {"HSE06": [17.1, 10.8, 6.5, 5.0, 0.4, -2.3], "DD-r²SCAN": [17.9, 10.1, 8.6, 5.0, 0.1, -2.1], "r²SCAN": [16.9, 9.8, 7.6, 4.9, 0.4, -2.9]}, "relaxation_volume_Å3": {"HSE06": 8.9, "DD-r²SCAN": 10.9, "r²SCAN": 10.5}, "relaxation_volume_with_the_Fermi_level_at_the_conduction_band_Å3": {"HSE06": 10.0, "DD-r²SCAN": 10.3, "r²SCAN": 10.2}, "slopes_of_the_formation_energy": {"meV_per_%_of_biaxial_strain": {"(0 0 1)": {"HSE06": -216, "DD-r²SCAN": -193, "r²SCAN": -189}}, "meV_per_%_of_strain_under_uniaxial_stress": {"[1 0 0]": {"HSE06": -117, "DD-r²SCAN": -132, "r²SCAN": -122}}}}], "levels": [{"transition": "(-1/-2)", "notes": ["In r²SCAN it lies outside the gap."], "above_the_valence_band_eV": {"HSE06": 5.21, "DD-r²SCAN": 5.66, "r²SCAN": 4.34}, "growth_of_its_distance_from_the_valence_band_meV_per_GPa": {"HSE06": 9, "DD-r²SCAN": 21, "r²SCAN": 17}, "growth_of_its_distance_from_the_conduction_band_meV_per_GPa": {"HSE06": -12, "DD-r²SCAN": -19, "r²SCAN": -16}}], "agreement_of_the_methods": "Each of the defect's volumes and slopes has 3 methods. Of the 10 that aren't close to zero, they agree on every sign, and their range is a median 11% of the largest size. They agree on the order of the charges' volumes.", "series_in_HSE06": {"hydrostatic_pressure": {"volume_change_%": [-1.5, 0.0, 1.5], "pressure_GPa": [2.91, 0.0, -3.05], "band_gap_eV": [5.294, 5.296, 5.311], "charge_-1": {"change_in_formation_energy_meV": [134, 0, -150], "mean_distance_from_Mg_to_its_4_nearest_O_Å": [2.049, 2.053, 2.063], "mean_distance_from_Cl_to_its_1_nearest_Mg_Å": [2.32, 2.322, 2.329]}, "charge_-2": {"change_in_formation_energy_meV": [174, 0, -170], "mean_distance_from_Mg_to_its_4_nearest_O_Å": [2.054, 2.057, 2.065], "mean_distance_from_Cl_to_its_1_nearest_Mg_Å": [2.333, 2.336, 2.344]}, "(-1/-2)_above_the_valence_band_eV": [5.248, 5.207, 5.188]}, "biaxial_strain_on_(0 0 1)": {"strain_%": [-2.0, -1.0, 0.0, 1.0, 2.0], "stress_GPa": [-8.19, -4.09, 0.0, 3.97, 7.74], "volume_change_per_unit_strain": 1.05, "band_gap_eV": [5.553, 5.396, 5.296, 5.226, 5.17], "rise_of_the_valence_top_beyond_its_mean_slope_meV": [-42, -12, 0, -10, -36], "charge_-1": {"change_in_formation_energy_meV": [245, 151, 0, -151, -298], "mean_distance_from_Mg_to_its_4_nearest_O_Å": [2.042, 2.043, 2.053, 2.063, 2.073], "mean_distance_from_Cl_to_its_1_nearest_Mg_Å": [2.275, 2.287, 2.322, 2.358, 2.394]}, "charge_-2": {"change_in_formation_energy_meV": [460, 233, 0, -209, -403], "mean_distance_from_Mg_to_its_4_nearest_O_Å": [2.04, 2.046, 2.057, 2.067, 2.075], "mean_distance_from_Cl_to_its_1_nearest_Mg_Å": [2.273, 2.303, 2.336, 2.37, 2.405]}, "(-1/-2)_above_the_valence_band_eV": [5.423, 5.289, 5.207, 5.15, 5.103]}, "uniaxial_stress_along_[1 0 0]": {"strain_%": [-1.0, 0.0, 1.0], "stress_GPa": [-2.3, 0.0, 2.43], "volume_change_per_unit_strain": 0.47, "band_gap_eV": [5.296, 5.296, 5.285], "charge_-1": {"change_in_formation_energy_meV": [69, 0, -74], "mean_distance_from_Mg_to_its_4_nearest_O_Å": [2.054, 2.053, 2.054], "mean_distance_from_Cl_to_its_1_nearest_Mg_Å": [2.323, 2.322, 2.323]}, "charge_-2": {"change_in_formation_energy_meV": [116, 0, -119], "mean_distance_from_Mg_to_its_4_nearest_O_Å": [2.058, 2.057, 2.058], "mean_distance_from_Cl_to_its_1_nearest_Mg_Å": [2.336, 2.336, 2.337]}, "(-1/-2)_above_the_valence_band_eV": [5.254, 5.207, 5.163]}}, "run_times": ["HSE06 relaxation and search for lower states of the perfect supercell, in the DFT code (144 atoms): 37 s on one H200.", "HSE06 relaxation and search for lower states, in the DFT code, 2 runs (144 atoms): 34 to 42 s each on one H100.", "HSE06 relaxations and searches for lower states under strain of the perfect supercell, in the DFT code, 2 runs (144 atoms): 54 to 107 s each on one H100.", "HSE06 relaxations and searches for lower states under strain of the perfect supercell, in the DFT code (144 atoms): 51 s on one H200.", "HSE06 relaxations and searches for lower states under strain, in the DFT code, 2 runs (144 atoms): 215 to 292 s each on one H100.", "DD-r²SCAN relaxation and search for lower states of the perfect supercell, in the DFT code (144 atoms): 49 s on one H200.", "DD-r²SCAN relaxation and search for lower states, in the DFT code, 2 runs (144 atoms): 54 to 68 s each on one H100.", "r²SCAN relaxation and search for lower states of the perfect supercell, in the DFT code (144 atoms): 147 s on 8 vCPUs (AMD EPYC).", "r²SCAN relaxation and search for lower states, in the DFT code, 2 runs (144 atoms): 319 to 384 s each on 8 vCPUs (AMD EPYC 9755)."]}